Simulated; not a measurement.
{"film": "amorphous In–Ga–Mg oxide (In:Ga:Mg = 1:1:1)", "defect": "an oxygen vacancy", "series": "Oxygen vacancies in amorphous In–Ga–Mg oxide (In:Ga:Mg = 1:1:1), from site to site", "method": "Plane-wave PAW DFT in our DFT code, at the one k-point (¼, ¼, ¼) and at the film's own fixed lattice. r²SCAN found the structures, with the middle of a smooth cutoff at 330 eV in the searches and then at 540 eV. HSE06, DD-PBE0 and HISS are single points at those structures, at 510 eV. DD-PBE0 has 1/ε∞ = 0.3 of exact exchange, by the film's calculated ε∞, and HISS is a double range-separated hybrid. An even number of electrons was relaxed without spin, and then tested for a lower magnetic state in r²SCAN, but in the hybrids only at saddles with a narrow gap. \"HSE06, relaxed\" is no single point, but has each structure converged again in HSE06. At each charge DFT relaxed starting structures about the site, and for a full shell that stayed there a learned potential proposed more. The lowest form at the site was taken, which needn't be the lowest in the cell. Where hops were searched, it then settled, step by step, into any lower minimum that it reaches with its electrons kept, either over less than 0.2 eV or, if that minimum is no hop away, by a way no higher than its lowest hop. Values are for the settled form unless they say otherwise. A vacancy lies at that O site of the perfect film which is left over when all O are matched to those by the least movement, so it can move while trapped electrons stay on some of the same metals. An ionised one often settles at another site, and its main level then includes that move. Annealing, which wasn't done, would let an ionised one find lower sites and the glass close up further about it, and so raise its levels. Where no other start held two electrons, some moved metals or an O by 1 to 3 Å to make room for them, and how fast such a form arises is unknown. A hop moves an O or H by over 1.5 Å to another site, or changes what an H is bonded to. It keeps any trapped electrons at every minimum and saddle on its way, and in r²SCAN has a barrier back of at least 0.15 eV. Its barrier is r²SCAN's highest saddle over the start, with no zero-point energy or correction for images. Where it has several, those within 0.1 eV of that one were tested too, and some lower ones, as where its prefactor is large. Its rate adds the waiting time over any of them that lengthens the wait by a quarter or more in some method. An untested one may still be the slowest. A rate is along that one way, and counts no time in any minimum but the start. A hop's end may fall further. A single hop may be undone, so these aren't the activation energies of diffusion. Climbing-image nudged elastic bands (NEBs) ran towards the likeliest neighbouring minima. A saddle was sought at each hump, and any that converged was relaxed down both sides, until saddles, or NEBs with no hump, joined the two ends, or a few rounds had run. The lowest hops found are given, with each sort of end in turn. Rates are from harmonic transition-state theory with quantum modes and no thermal expansion, times Skodje and Truhlar's tunnelling factor for a parabolic barrier. A prefactor is one saddle's rate divided by exp(−barrier/kT), so it includes the zero-point energy, which the barrier leaves out. Every method's rate has r²SCAN's prefactor, in which any other mode within 15 cm⁻¹ of zero counts as 15. The modes are the whole cell's, at the lower cutoff. Structures and charges are r²SCAN's. A metal counts as bonded to O and to H within 2.65 and 2.45 Å for In, 2.35 and 2.2 Å for Ga and 2.65 and 2.45 Å for Mg. A bond to O is broken or made if it passes that by 0.15 Å on both sides. Coordinates are in Å from the O, the vacant site, the H or the middle of two H.", "film's_making": "The film is modelled by 6 cubic and periodic cells of 154 atoms, with no surface and no hydrogen of their own. They're fully oxidised (In at +3, Ga at +3, Mg at +2), so no cation dopes them, and they have no carriers. A learned potential cooled each from a melt, at 30 K/ps from 1,900 to 700 K, at no pressure. Its cations began mixed at random, and cells so small can't show whether they would separate. r²SCAN relaxed the cells to zero pressure, though a cube keeps a shear stress, mostly of 1 to 2 GPa, and aged them: it put a vacancy (neutral, and +2) or a proton at each O, or a hydride beside each metal atom, relaxed, undid that and relaxed again, and kept forms that were over 0.04 eV lower with no O–O or metal–metal bond. A wider search can still find lower ones. A sputtered or ALD film isn't made so, and its structure may differ.", "known_errors": "A random sample of defects was repeated, across some tens of amorphous oxides of In or Sn with various other cations. At the same structures, 55 r²SCAN barriers differed in VASP by 0.04 eV (root mean square; 5% of their mean). Against the RPA at the same structures, 227 barriers differed by 14% of their mean in r²SCAN, 8% in HSE06, 7% in DD-PBE0 and 18% in HISS (root mean squares). On average r²SCAN's were 7% lower, and HISS's 7% higher. The following tests are of the same methods in amorphous In–Ga–Zn oxides, and not in this film. At 34 sites r²SCAN's search was repeated with twice the effort and another seed. Of their 50 lowest barriers, 37 stayed within 0.05 eV. The rest moved by a median of 24%, and three several-fold, mostly as the defect began in another form. At the full cutoff and with opposite finite differences, 12 hops' r²SCAN prefactors moved by 0.08 of a decade (root mean square; 20%), but the harmonic approximation itself wasn't tested. Converged again in cells eight times as large, in r²SCAN at the lower cutoff, 61 barriers moved by 0.10 eV (root mean square; 12% of their mean), and most where the defect rearranges the film widely. Nine more had saddles whose filled level lay over r²SCAN's conduction edge or within 0.3 eV of it, and at least four of those ionised. Even with their electrons kept at the defect, the nine fell by 25% on average (17% in HSE06 at those structures), and two by over 75%. ", "lab_check": "Nothing that this method gives for defects in this film has been checked against measurements. Against six measured amorphous oxides with Sn or Mg, HSE06's gaps were on average 31% too narrow, and HISS's and DD-PBE0's 12 and 15% off (root mean squares). What follows is of the same method in oxides of In, Ga and Zn alone. We found no measured barrier or rate that is known to be this defect's, so these values are unchecked. Models of films' anneals and transistors' drift that were built on like calculations have missed their tests against measurements.", "cell": {"atoms": "In22 Ga22 Mg22 O88", "side_Å": 12.43, "film's_density_g/cm³": 5.2}, "site": "cell 1, site 132 (In2Mg), an O that was chosen at random, apart from its cell's others", "charges": [{"charge": "+2", "start": {"vacant_O_site_in_the_perfect_film": {"its_metals_(and_how_many_O_each_has)": "Mg at 2.07 Å (5 O), In at 2.07 Å (5 O), In at 2.12 Å (5 O)", "Bader_charge_e": -1.39, "electron's_potential_energy_over_the_mean_at_O_eV": 0.51}}, "search": "14 relaxations at neighbouring places, 34 NEBs and 35 saddles", "hops": [{"hop": "the vacancy moves", "saddles_on_the_way": 3, "film's_change": {"furthest_move": "O by 2.91 Å", "move_over_0.5_Å": "25 O, 3 Mg, 6 In and 3 Ga", "bonds_broken": "12 In–O, 2 Ga–O and 4 Mg–O", "bonds_made": "12 In–O and 6 Mg–O"}, "saddle": {"its_unstable_mode_moves_most": "In", "moving_O's_metals": "In at 2.00 Å (5 O), Mg at 2.07 Å (5 O), Mg at 2.18 Å (5 O), In at 2.42 Å (6 O)", "atoms_within_3.5_Å_of_the_moving_O_xyz": "O 0.00 0.00 0.00; In 0.03 1.28 -1.53; Mg 1.21 -1.61 -0.49; Mg -1.23 -1.67 0.65; In -1.10 1.42 1.62; O 0.50 -2.03 1.42; O -1.55 2.38 -0.19; O -1.99 -0.44 2.00; O -1.95 0.52 -2.37; O 2.18 1.42 -1.78; Mg 2.10 -1.21 2.12; O -0.07 -3.14 -1.24; O 3.05 -1.57 0.28", "imaginary_wavenumber_cm⁻¹": 56}, "end": {"metals_about_the_emptied_site": "In2Ga"}, "end_over_the_start_eV": {"r²SCAN": 0.34, "HSE06": 0.2, "DD-PBE0": 0.21, "HISS": 0.16, "HSE06, relaxed": 0.18}, "barrier_eV": {"r²SCAN": 0.92, "HSE06": 0.72, "DD-PBE0": 0.68, "HISS": 0.6, "HSE06, relaxed": 0.7}, "barrier's_range_across_methods": {"eV": 0.32, "percent_of_their_mean": 44}, "repeats": [{"method": "Exact exchange with RPA correlation in our DFT code, on r²SCAN's orbitals, with a screening cutoff of 200 eV and at the same k-point and structures. The program warns of so coarse a mesh, but in one InGaZnO₄ cell a 2×2×2 one moved a level and two barriers by under 0.01 eV (about 1% of a barrier).", "barrier_eV": 0.85}], "zero-point_change_eV": 0.07, "rates": {"100 °C": {"prefactor_THz": 5.1, "log10_of_the_rate_per_second": {"r²SCAN": 0.2, "HSE06": 3.0, "DD-PBE0": 3.5, "HISS": 4.6, "HSE06, relaxed": 3.2}, "range_in_decades": 4.3}, "250 °C": {"prefactor_THz": 7.8, "log10_of_the_rate_per_second": {"r²SCAN": 4.0, "HSE06": 6.0, "DD-PBE0": 6.3, "HISS": 7.1, "HSE06, relaxed": 6.1}, "range_in_decades": 3.1}, "400 °C": {"prefactor_THz": 9.5, "log10_of_the_rate_per_second": {"r²SCAN": 6.1, "HSE06": 7.6, "DD-PBE0": 7.9, "HISS": 8.5, "HSE06, relaxed": 7.7}, "range_in_decades": 2.4}}}, {"hop": "the vacancy moves", "saddles_on_the_way": 4, "film's_change": {"furthest_move": "O by 3.01 Å", "move_over_0.5_Å": "3 O, 4 In and 1 Ga", "bonds_broken": "7 In–O, 1 Ga–O and 1 Mg–O", "bonds_made": "6 In–O and 1 Mg–O"}, "saddle": {"its_unstable_mode_moves_most": "O", "moving_O's_metals": "Ga at 1.81 Å (4 O), Ga at 1.82 Å (4 O)", "atoms_within_3.5_Å_of_the_moving_O_xyz": "O 0.00 0.00 0.00; Ga -0.24 0.22 1.78; Ga -0.67 -0.78 -1.50; O 1.42 2.30 -0.20; O -0.01 -2.47 -1.41; O -0.61 1.98 1.98; O -0.26 0.32 -2.93; Mg -0.74 2.89 0.20; In 0.77 2.00 -2.25; In 3.03 0.73 -0.22; O -1.56 -0.87 2.60; O 1.08 -0.40 2.97; O -2.48 -0.87 -2.04; Mg 1.63 -2.94 -0.27; O -1.16 2.72 -1.79", "imaginary_wavenumber_cm⁻¹": 82}, "end": {"metals_about_the_emptied_site": "InGa2Mg"}, "end_over_the_start_eV": {"r²SCAN": 0.59, "HSE06": 0.51, "DD-PBE0": 0.48, "HISS": 0.41, "HSE06, relaxed": 0.5}, "barrier_eV": {"r²SCAN": 0.95, "HSE06": 0.86, "DD-PBE0": 0.83, "HISS": 0.74, "HSE06, relaxed": 0.85}, "barrier's_range_across_methods": {"eV": 0.2, "percent_of_their_mean": 24}, "zero-point_change_eV": 0.02, "other_saddles_that_slow_it": [{"over_r²SCAN's_highest_eV": {"r²SCAN": -0.03, "HSE06": 0.04, "DD-PBE0": 0.08, "HISS": 0.17}, "imaginary_wavenumber_cm⁻¹": 72, "zero-point_change_eV": 0.01, "prefactor_THz": {"100 °C": 3.0, "250 °C": 3.2, "400 °C": 3.3}}], "rates": {"100 °C": {"prefactor_THz": 3.0, "log10_of_the_rate_per_second": {"r²SCAN": -0.5, "HSE06": 0.3, "DD-PBE0": 0.1, "HISS": 0.1, "HSE06, relaxed": 0.4}, "range_in_decades": 0.9}, "250 °C": {"prefactor_THz": 3.5, "log10_of_the_rate_per_second": {"r²SCAN": 3.2, "HSE06": 3.7, "DD-PBE0": 3.7, "HISS": 3.7, "HSE06, relaxed": 3.8}, "range_in_decades": 0.6}, "400 °C": {"prefactor_THz": 3.8, "log10_of_the_rate_per_second": {"r²SCAN": 5.2, "HSE06": 5.7, "DD-PBE0": 5.6, "HISS": 5.6, "HSE06, relaxed": 5.7}, "range_in_decades": 0.5}}, "notes": ["Its rates count the other saddle given too, while the barrier and the prefactor beside them are those of r²SCAN's highest alone. A height over it is from single points at both saddles, as the search left them, with spin tested only at a narrow gap. Relaxed HSE06 takes HSE06's."]}, {"hop": "the vacancy moves", "saddles_on_the_way": 1, "film's_change": {"furthest_move": "O by 2.62 Å", "move_over_0.5_Å": "4 O, 3 In and 1 Mg", "bonds_broken": "5 In–O, 1 Ga–O and 3 Mg–O", "bonds_made": "5 In–O and 3 Mg–O"}, "saddle": {"its_unstable_mode_moves_most": "O", "moving_O's_metals": "Mg at 1.90 Å (4 O), Mg at 2.08 Å (5 O), In at 2.09 Å (5 O)", "atoms_within_3.5_Å_of_the_moving_O_xyz": "O 0.00 0.00 0.00; Mg 1.84 0.28 -0.39; Mg -1.53 1.20 -0.75; In -1.48 -1.30 0.70; O -1.77 -1.09 -1.47; O -1.53 1.98 1.12; O 1.52 1.41 -2.04; O -0.80 -1.11 2.64; In 0.04 -1.75 -2.43; Mg -0.36 0.81 3.05; In 0.23 3.00 1.04; O 2.61 1.98 0.52; O -1.06 2.64 -1.97", "imaginary_wavenumber_cm⁻¹": 85}, "end": {"metals_about_the_emptied_site": "In2Mg3"}, "end_over_the_start_eV": {"r²SCAN": 0.39, "HSE06": 0.3, "DD-PBE0": 0.28, "HISS": 0.26, "HSE06, relaxed": 0.26}, "barrier_eV": {"r²SCAN": 1.03, "HSE06": 0.93, "DD-PBE0": 0.9, "HISS": 0.86, "HSE06, relaxed": 0.89}, "barrier's_range_across_methods": {"eV": 0.18, "percent_of_their_mean": 19}, "zero-point_change_eV": 0.05, "rates": {"100 °C": {"prefactor_THz": 15.0, "log10_of_the_rate_per_second": {"r²SCAN": -0.8, "HSE06": 0.6, "DD-PBE0": 1.0, "HISS": 1.6, "HSE06, relaxed": 1.1}, "range_in_decades": 2.4}, "250 °C": {"prefactor_THz": 21.0, "log10_of_the_rate_per_second": {"r²SCAN": 3.4, "HSE06": 4.3, "DD-PBE0": 4.6, "HISS": 5.1, "HSE06, relaxed": 4.7}, "range_in_decades": 1.7}, "400 °C": {"prefactor_THz": 24.0, "log10_of_the_rate_per_second": {"r²SCAN": 5.7, "HSE06": 6.4, "DD-PBE0": 6.6, "HISS": 7.0, "HSE06, relaxed": 6.7}, "range_in_decades": 1.3}}}]}, {"charge": "0", "start": {"vacant_O_site_in_the_perfect_film": {"its_metals_(and_how_many_O_each_has)": "Mg at 2.07 Å (5 O), In at 2.07 Å (5 O), In at 2.12 Å (5 O)", "Bader_charge_e": -1.39, "electron's_potential_energy_over_the_mean_at_O_eV": 0.51}, "trapped_electrons": {"of_the_highest_filled_level": "In with 4 O has 27% (and gains 0.91 e), In with 4 O has 10% (and gains 0.28 e)", "closest_of_those_metals": "In–In at 2.84 Å, against 3.16 in the perfect film"}}, "search": "15 relaxations at neighbouring places, 11 NEBs and 12 saddles", "ionising": "It can give electrons to the conduction band. In r²SCAN the lowest such way found has its top 0.93 eV over the start. That is only an upper bound, and has no rate, since the band lies well over its true edge at this k-point. That way is lower than any hop that was found at this charge, so in r²SCAN it would probably ionise first.", "hops": [{"hop": "the vacancy moves", "saddles_on_the_way": 1, "film's_change": {"furthest_move": "O by 2.70 Å", "move_over_0.5_Å": "1 O and 1 In", "bonds_broken": "1 In–O and 1 Ga–O", "bonds_made": "2 In–O"}, "saddle": {"its_unstable_mode_moves_most": "O", "moving_O's_metals": "Ga at 1.88 Å (4 O), Mg at 1.94 Å (4 O), In at 2.36 Å (5 O)", "atoms_within_3.5_Å_of_the_moving_O_xyz": "O 0.00 0.00 0.00; Ga 1.37 -0.11 1.28; Mg -0.33 1.88 -0.35; In -2.33 -0.17 0.33; O 0.41 0.67 2.65; O 1.96 -1.81 0.91; Mg 0.38 -2.84 0.35; O 0.53 -0.04 -2.89; In -1.54 -0.39 -2.48; O -2.03 2.29 0.53; O 0.90 3.24 0.36; O -0.39 2.70 -2.15", "imaginary_wavenumber_cm⁻¹": 134}, "end": {"trapped_electrons": {"of_the_highest_filled_level": "Ga with 3 O has 25% (and gains 0.77 e), In with 5 O has 14% (and gains 0.45 e)", "closest_of_those_metals": "Ga–In at 2.65 Å, against 3.19 in the perfect film"}, "metals_about_the_emptied_site": "InGaMg"}, "end_over_the_start_eV": {"r²SCAN": 0.04, "HSE06": 0.1, "DD-PBE0": 0.11, "HISS": 0.12, "HSE06, relaxed": 0.08}, "barrier_eV": {"r²SCAN": 1.87, "HSE06": 2.05, "DD-PBE0": 2.23, "HISS": 2.51, "HSE06, relaxed": 2.07}, "barrier's_range_across_methods": {"eV": 0.64, "percent_of_their_mean": 30}, "repeats": [{"method": "Exact exchange with RPA correlation in our DFT code, on r²SCAN's orbitals, with a screening cutoff of 200 eV and at the same k-point and structures. The program warns of so coarse a mesh, but in one InGaZnO₄ cell a 2×2×2 one moved a level and two barriers by under 0.01 eV (about 1% of a barrier).", "barrier_eV": 2.2}], "zero-point_change_eV": -0.07, "rates": {"100 °C": {"prefactor_THz": 190.0, "log10_of_the_rate_per_second": {"HSE06": -13.5, "DD-PBE0": -15.9, "HISS": -19.6, "HSE06, relaxed": -13.7}, "range_in_decades": 6.1}, "250 °C": {"prefactor_THz": 150.0, "log10_of_the_rate_per_second": {"HSE06": -5.6, "DD-PBE0": -7.3, "HISS": -10.0, "HSE06, relaxed": -5.8}, "range_in_decades": 4.4}, "400 °C": {"prefactor_THz": 140.0, "log10_of_the_rate_per_second": {"HSE06": -1.2, "DD-PBE0": -2.6, "HISS": -4.6, "HSE06, relaxed": -1.4}, "range_in_decades": 3.4}}, "notes": ["At the saddle, in r²SCAN, the highest filled level lies over the conduction edge or within 0.3 eV of it, so in a larger cell the band may take its electrons."]}, {"hop": "the vacancy moves", "saddles_on_the_way": 2, "at_the_highest": "a rearrangement on the way", "film's_change": {"furthest_move": "O by 3.25 Å", "move_over_0.5_Å": "1 O, 1 Mg and 1 In", "bonds_broken": "1 In–O and 2 Mg–O", "bonds_made": "1 In–O and 2 Mg–O"}, "saddle": {"its_unstable_mode_moves_most": "O", "moving_O's_metals": "In at 2.06 Å (4 O), Mg at 2.12 Å (5 O), Mg at 2.17 Å (5 O), In at 2.28 Å (4 O)", "atoms_within_3.5_Å_of_the_moving_O_xyz": "O 0.00 0.00 0.00; In 0.39 1.06 -1.72; Mg -1.11 -1.47 1.03; Mg 1.35 -1.68 -0.25; In -0.52 1.43 1.69; O 0.68 -1.83 1.68; O -1.83 -0.14 2.32; O -1.42 2.65 0.26; O -1.97 0.81 -2.21; O 2.41 1.70 -1.19; O 0.14 -3.17 -1.03; In -2.60 -1.11 -1.89; O -3.22 -1.13 0.19; Mg 2.33 -1.06 2.32; Ga -2.66 2.02 -0.94", "imaginary_wavenumber_cm⁻¹": 186}, "end": {"trapped_electrons": {"of_the_highest_filled_level": "In with 3 O has 35% (and gains 1.10 e), Mg with 4 O has 7% (and gains 0.02 e)", "closest_of_those_metals": "In–Mg at 3.10 Å, against 3.38 in the perfect film"}, "metals_about_the_emptied_site": "In2Mg2"}, "end_over_the_start_eV": {"r²SCAN": 0.56, "HSE06": 0.62, "DD-PBE0": 0.65, "HISS": 0.7, "HSE06, relaxed": 0.61}, "barrier_eV": {"r²SCAN": 1.89, "HSE06": 2.07, "DD-PBE0": 2.22, "HISS": 2.43, "HSE06, relaxed": 2.07}, "barrier's_range_across_methods": {"eV": 0.54, "percent_of_their_mean": 25}, "zero-point_change_eV": -0.06, "rates": {"100 °C": {"prefactor_THz": 2700.0, "log10_of_the_rate_per_second": {"DD-PBE0": -14.6, "HISS": -17.4}, "range_in_decades": 2.8}, "250 °C": {"prefactor_THz": 2400.0, "log10_of_the_rate_per_second": {"DD-PBE0": -6.1, "HISS": -8.1}, "range_in_decades": 2.0}, "400 °C": {"prefactor_THz": 2200.0, "log10_of_the_rate_per_second": {"DD-PBE0": -1.3, "HISS": -2.9}, "range_in_decades": 1.6}}, "notes": ["At the saddle, in r²SCAN, HSE06 and relaxed HSE06, the highest filled level lies over the conduction edge or within 0.3 eV of it, so in a larger cell the band may take its electrons.", "At the saddle, in HSE06, DD-PBE0 and HISS, two electrons are unpaired, though the structure was found without spin.", "At the saddle, the program warns of gap_may_close in HSE06 and relaxed HSE06.", "Its prefactor is unusually large, as the modes are much softer at the saddle. The harmonic rate may be too high, or another of its saddles may limit it."]}], "notes": ["The search went on past any minimum in which its electrons stayed on the same two metals, or in the same lone pair of a Sn, Sb or Ge, and counted that as its own site."]}], "note_on_the_runs": "A run of rough relaxations has up to four, with the time of all and the steps of the longest.", "run_times": ["rough r²SCAN relaxations of a search, in our DFT code, 8 runs (153 atoms): 274 to 1,497 s each on 4 vCPUs (AMD EPYC, Intel Xeon).", "rough r²SCAN bands, with their saddles and descents, in our DFT code, 45 runs (153 atoms): 153 to 4,209 s each on 4 vCPUs (AMD EPYC, Intel Xeon).", "r²SCAN saddle search and single point, in our DFT code, 6 runs (153 atoms): 156 to 366 s each on 8 vCPUs (AMD EPYC, Intel Xeon).", "single points in HSE06, DD-PBE0, HISS, with the search for lower states, in our DFT code, 9 runs (153 atoms): 35 to 298 s each on one H100.", "HSE06 saddle search and single point, in our DFT code, 5 runs (153 atoms): 29 to 39 s each on one H100.", "r²SCAN relaxation and single point, in our DFT code, 6 runs (153 atoms): 145 to 405 s each on 8 vCPUs (AMD EPYC, Intel Xeon).", "HSE06 relaxation and single point, in our DFT code, 5 runs (153 atoms): 21 to 27 s each on one H100.", "the whole cell's rough r²SCAN force constants, by finite differences, in our DFT code, 8 runs (153 atoms): 144 to 170 s each on one H100.", "single points in HSE06, DD-PBE0, HISS, with the search for lower states, in our DFT code (153 atoms): 1,576 s on 16 vCPUs (Intel Xeon).", "single point with r²SCAN, then the RPA, in our DFT code, 4 runs (153 atoms): 73 to 78 s each on one H100.", "single points in r²SCAN, HSE06, DD-PBE0, HISS, with the search for lower states, in our DFT code, 2 runs (153 atoms): 41 to 54 s each on one H100."]}